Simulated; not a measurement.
{"material": "Ia-3 Pr₂O₃(110) on Fm-3m Mg₂Ge(110)", "family": "junctions of semiconductors and insulators", "design": {"substrate": "Mg2Ge", "film": "Pr2O3 Ia-3", "fit": 1}, "method": "One abrupt interface between two stoichiometric slabs in vacuum, at 0 K, with the film strained to the substrate. Indices are on the axes of each space group's standard setting. Each crystal was relaxed beforehand in r²SCAN+rVV10 in VASP. The learned potential PET-MAD ranked its faces and endings, and with D3 chose the arrangement, and but for magnetic metals and some other magnets set the film's thinning and inner displacements and each slab's far face, which DFT holds as they are. r²SCAN+rVV10 in our DFT code (PAW, 480 eV, dipole correction) relaxed up to 6 Å on each side of the interface, and the same atoms of each slab alone, for up to three pairs of endings. The values are those of the pair with the highest work of separation less the cost of its two cuts, which is the potential's less what the bare slabs gain in DFT. Band edges are those of the unstrained bulk crystals in HSE06, plus any spin–orbit shift from r²SCAN in VASP, lined up by the atoms' potentials in each slab's middle, and followed to the interface along any field there.", "check_against_measurements": {"summary": "The valence offsets were compared with published measurements on 103 pairs, whatever face was measured, and the conduction offsets on 40, many of them derived from measured gaps. They were 0.91 and 0.93 eV off (root mean square). Half of the valence offsets were within 0.38 eV, but 19 missed by over 1 eV, and the worst by 3.9 eV. Sorted afterwards, those with a face that is said to be made neutral by a partly filled plane, or with a warning of a field, did no better than predicting no change, and those with a gap of over 6 eV were about 1.2 eV off. The work and the dipole are unchecked. About a fifth of the library was added after this comparison: most of its magnets, ordered alloys and semimetals, every crystal of over 24 atoms, and those with Pr, Nd or a noble gas.", "properties": {"valence offset": {"bar": "missed, with a mean error in a change of 0.92 eV, against a bar of 0.35 and 1.76 for predicting no change", "least_change_taken_as_resolved": "0.95 eV"}, "conduction offset": {"bar": "missed, with a mean error in a change of 0.70 eV, against a bar of 0.35 and 1.42 for predicting no change", "least_change_taken_as_resolved": "0.95 eV"}}}, "known_limit": "Our DFT code often warns that a k-mesh, which is shifted off Γ, lacks the crystal's symmetry. For 107 bulk crystals with that warning, the HSE06 gaps were within 0.1 eV of VASP's. Its effect on the slabs is untested.", "warnings": ["The 4f electrons of Pr are held in the core, as for a trivalent atom, by pslibrary's PAW files with an added f projector that was set by agreement with VASP.", "Only those faces of Pr₂O₃ that have small cells were tried, so it may have one of lower energy.", "In real Pr₂O₃, 4f levels can lie inside this gap, which may then be narrower by over 1 eV, with a higher valence edge, and neither code has them.", "Nothing tests how far the two crystals would react in time, or whether this interface could be grown. Other faces, endings or oxygen contents can give very different values."], "caution": "Some of these results are doubtful; see the notes after them.", "substrate": {"formula": "Mg2Ge", "space_group": "Fm-3m", "lattice_lengths_A": [6.343, 6.343, 6.343], "face": "(110)", "cells_in_the_ending": 1, "outer_planes_before_relaxing": "Mg₂Ge, Mg₂Ge at 2.2 Å", "on_the_relaxed_bare_face": "each element's outermost atom lies at a depth of 0.0 Å for Ge and 0.1 Å for Mg", "hse06_gap_eV": 0.42, "r2scan_rvv10_gap_without_spin_orbit_coupling_eV": 0.39, "spin_orbit_coupling_included": true, "bare_ionisation_energy_eV": 4.11, "bare_electron_affinity_eV": 3.69}, "film": {"formula": "Pr2O3", "space_group": "Ia-3", "lattice_lengths_A": [11.216, 11.216, 11.216], "face": "(110)", "cells_in_the_ending": 1, "outer_planes_before_relaxing": "PrO₃, Pr₃O₂ at 0.4 Å, O at 0.6 Å, Pr₃O₃ at 2.2 Å", "on_the_relaxed_bare_face": "each element's outermost atom lies at a depth of 0.0 Å for O and 0.1 Å for Pr", "note": "The lattice lengths are the unstrained crystal's, and the bare levels the strained film's.", "hse06_gap_eV": 5.04, "r2scan_rvv10_gap_without_spin_orbit_coupling_eV": 4.01, "spin_orbit_coupling_included": true, "bare_ionisation_energy_eV": 5.56, "bare_electron_affinity_eV": 0.51}, "fit": "2 cells of Pr₂O₃(110) on 6 of Mg₂Ge(110), with [001] along [1-1-1], in 170.7 Å² and 380 atoms; the film is strained by −2.1% and −2.1% in the plane and +2.5% along its normal", "values": {"valence_offset_eV": -3.72, "conduction_offset_eV": 0.9, "work_of_separation_J_per_m2": 1.41, "shortest_distance_across_A": 1.89, "interface_dipole_eV": -2.28, "alignment": "straddling (type I), with the lower conduction edge in Mg₂Ge and the higher valence edge in Mg₂Ge"}, "standard_errors": {}, "definitions": {"valence_offset_eV": "The film's valence edge less the substrate's.", "conduction_offset_eV": "The film's conduction edge less the substrate's.", "work_of_separation_J_per_m2": "The energy to part the interface into two relaxed slabs, with the film still strained.", "shortest_distance_across_A": "The shortest distance between an atom of the substrate and one of the film.", "interface_dipole_eV": "How far joining raises the film's levels against the substrate's, from where a common vacuum level puts them."}, "search": ["the learned potential PET-MAD, with D3's dispersion, relaxed 32 placings of 2 pairs of endings, and has a work of separation of 1.42 J/m² for this one", "Mg₂Ge ends, before relaxing and in one cell of its face, in Mg₂Ge, Mg₂Ge at 2.2 Å", "Pr₂O₃ ends, before relaxing and in one cell of its face, in PrO₃, Pr₃O₂ at 0.4 Å, O at 0.6 Å, Pr₃O₃ at 2.2 Å", "the potential has no spin, and was given La in place of Pr"], "other_endings": ["in the same DFT with Pr₂O₃ ending in Pr₃O₃, PrO₃ at 0.4 Å, PrO₃ at 2.0 Å, Pr₃O₂ at 2.3 Å, which ranks 0.18 J/m² behind: valence offset −3.79 eV, conduction offset +0.83 eV, dipole −2.56 eV and work of separation 1.24 J/m², with a bare ionisation energy of 5.35 eV for Pr₂O₃ and O–Mg nearest across (its joined cell's furthest atom, of Mg, moved 2.39 Å; less sure, for a rearranged joined cell and the start of a reaction or of mixing)"], "bonding": "shortest distance across 1.89 Å (O–Mg, the film's atom first); contacts within 1.17 times their covalent radii and 0.7 Å of both atoms' shortest: O–Mg 7.0 per nm² at 1.89–2.12 Å, Pr–Ge 5.9 per nm² at 3.02–3.61 Å, Pr–Mg 2.3 per nm² at 3.36–3.61 Å", "structure": {"cell_A": [[8.97, 6.342, 0.0], [-8.97, 12.685, 0.0], [0.0, 0.0, 56.0]], "symbols": "Mg Mg Ge Mg Mg Ge Mg Mg Ge Mg Mg Ge Mg Mg Ge Mg Mg Ge Mg Mg Ge Mg Mg Ge Mg Mg Ge Mg Mg Ge Mg Mg Ge Mg Mg Ge Mg Mg Ge Mg Mg Ge Mg Mg Ge Mg Mg Ge Mg Mg Ge Mg Mg Ge Mg Mg Ge Mg Mg Ge Mg Mg Ge Mg Mg Ge Mg Mg Ge Mg Mg Ge Mg Mg Ge Mg Mg Ge Mg Mg Ge Mg Mg Ge Mg Mg Ge Mg Mg Ge Mg Mg Ge Mg Mg Ge Mg Mg Ge Mg Mg Ge Mg Mg Ge Mg Mg Ge Mg Mg Ge Mg Mg Ge Mg Mg Ge Mg Mg Ge Mg Mg Ge Mg Mg Ge Mg Mg Ge Mg Mg Ge Mg Mg Ge Mg Mg Ge Mg Mg Ge Mg Mg Ge Mg Mg Ge Mg Mg Ge Mg Mg Ge Mg Mg Ge Mg Mg Ge Mg Mg Ge Mg Mg Ge Mg Mg Ge Mg Mg Ge Mg Mg Ge Mg Mg Ge Mg Mg Ge Pr O O O Pr Pr O O O Pr O Pr O O Pr Pr O O Pr O Pr O O O Pr Pr O O O Pr O Pr O O Pr Pr O O Pr O Pr O O O Pr Pr O O O Pr O Pr O O Pr Pr O O Pr O Pr O O O Pr Pr O O O Pr O Pr O O Pr Pr O O Pr O Pr O O O Pr Pr O O O Pr O Pr O O Pr Pr O O Pr O Pr O O O Pr Pr O O O Pr O Pr O O Pr Pr O O Pr O Pr O O O Pr Pr O O O Pr O Pr O O Pr Pr O O Pr O Pr O O O Pr Pr O O O Pr O Pr O O Pr Pr O O Pr O Pr O O O Pr Pr O O O Pr O Pr O O Pr Pr O O Pr O Pr O O O Pr Pr O O O Pr O Pr O O Pr Pr O O Pr O", "substrate_atoms": 180, "positions_from_the_learned_potential_A": [[-4.48, 10.97, 7.51], [-4.48, 8.06, 7.51], [-2.24, 9.51, 7.42], [-2.24, 7.95, 9.66], [-2.24, 11.07, 9.66], [-4.48, 6.34, 9.63], [-4.48, 11.1, 11.93], [-4.48, 7.93, 11.93], [-2.24, 9.51, 11.93], [-2.24, 7.93, 14.17], [-2.24, 11.1, 14.17], [-4.48, 6.34, 14.17], [-4.48, 11.1, 16.42], [-4.48, 7.93, 16.42], [-2.24, 9.51, 16.42], [-2.24, 7.93, 18.66], [-2.24, 11.1, 18.66], [-4.48, 6.34, 18.66], [-4.48, 11.1, 20.9], [-4.48, 7.93, 20.9], [-2.24, 9.51, 20.9], [-2.31, 7.95, 23.15], [-2.19, 11.11, 23.14], [4.45, 12.69, 23.13], [-4.46, 11.0, 25.31], [-4.53, 7.94, 25.5], [-2.21, 9.54, 25.41], [-1.78, 8.3, 27.78], [-3.11, 10.91, 28.89], [4.49, 12.65, 27.57], [4.49, 4.63, 7.51], [-4.48, 14.4, 7.51], [-2.24, 15.86, 7.42], [-2.24, 14.3, 9.66], [-2.24, 17.42, 9.66], [-4.48, 12.69, 9.63], [4.48, 4.76, 11.93], [-4.48, 14.27, 11.93], [-2.24, 15.86, 11.93], [-2.24, 14.27, 14.17], [6.73, 4.76, 14.17], [-4.48, 12.68, 14.17], [4.48, 4.76, 16.42], [-4.48, 14.27, 16.42], [-2.24, 15.86, 16.42], [-2.24, 14.27, 18.66], [-2.24, 17.44, 18.66], [-4.48, 12.68, 18.66], [4.48, 4.76, 20.9], [-4.48, 14.27, 20.9], [-2.24, 15.86, 20.9], [-2.25, 14.28, 23.17], [-2.26, 17.4, 23.18], [-4.48, 12.68, 23.11], [4.48, 4.77, 25.48], [-4.6, 14.31, 25.41], [-2.28, 15.75, 25.48], [-2.17, 12.77, 26.26], [-2.18, 17.42, 27.8], [-4.42, 12.63, 27.43], [0.0, 4.63, 7.51], [0.0, 1.71, 7.51], [2.24, 3.17, 7.42], [2.24, 1.61, 9.66], [2.24, 4.73, 9.66], [0.0, 0.0, 9.63], [-0.0, 4.76, 11.93], [0.0, 1.59, 11.93], [2.24, 3.17, 11.93], [2.24, 1.59, 14.17], [2.24, 4.76, 14.17], [0.0, 0.0, 14.17], [-0.0, 4.76, 16.42], [0.0, 1.59, 16.42], [2.24, 3.17, 16.42], [2.24, 1.59, 18.66], [2.24, 4.76, 18.66], [0.0, 0.0, 18.66], [-0.0, 4.76, 20.9], [0.0, 1.59, 20.9], [2.24, 3.17, 20.9], [2.21, 1.58, 23.14], [2.3, 4.76, 23.12], [8.95, 6.34, 23.14], [0.15, 4.7, 25.26], [0.05, 1.58, 25.55], [2.26, 3.2, 25.27], [-5.63, 14.24, 28.98], [2.05, 4.39, 27.63], [8.84, 6.3, 27.67], [0.0, 10.97, 7.51], [0.0, 8.06, 7.51], [2.24, 9.51, 7.42], [2.24, 7.95, 9.66], [2.24, 11.07, 9.66], [0.0, 6.34, 9.63], [-0.0, 11.1, 11.93], [-0.0, 7.93, 11.93], [2.24, 9.51, 11.93], [2.24, 7.93, 14.17], [2.24, 11.1, 14.17], [0.0, 6.34, 14.17], [-0.0, 11.1, 16.42], [-0.0, 7.93, 16.42], [2.24, 9.51, 16.42], [2.24, 7.93, 18.66], [2.24, 11.1, 18.66], [0.0, 6.34, 18.66], [-0.0, 11.1, 20.9], [-0.0, 7.93, 20.9], [2.24, 9.51, 20.9], [2.28, 7.89, 23.14], [2.21, 11.1, 23.11], [-0.01, 6.34, 23.09], [0.14, 11.07, 25.47], [-0.09, 7.95, 25.22], [2.25, 9.45, 25.37], [2.21, 7.31, 26.85], [2.34, 10.95, 27.86], [-0.01, 6.25, 27.77], [0.0, 17.31, 7.51], [0.0, 14.4, 7.51], [-6.73, 9.51, 7.42], [2.24, 14.3, 9.66], [-6.73, 11.07, 9.66], [0.0, 12.69, 9.63], [-0.0, 17.44, 11.93], [0.0, 14.27, 11.93], [-6.73, 9.51, 11.93], [2.24, 14.27, 14.17], [-6.73, 11.1, 14.17], [0.0, 12.68, 14.17], [-0.0, 17.44, 16.42], [0.0, 14.27, 16.42], [-6.73, 9.51, 16.42], [2.24, 14.27, 18.66], [-6.73, 11.1, 18.66], [0.0, 12.68, 18.66], [-0.0, 17.44, 20.9], [0.0, 14.27, 20.9], [-6.73, 9.51, 20.9], [2.24, 14.32, 23.18], [-6.77, 11.11, 23.17], [0.01, 12.7, 23.16], [-0.22, 17.44, 25.43], [0.13, 14.32, 25.48], [-6.74, 9.57, 25.46], [2.06, 14.27, 27.94], [-6.79, 11.99, 26.77], [0.07, 12.64, 27.62], [4.49, 10.97, 7.51], [4.49, 8.06, 7.51], [-2.24, 3.17, 7.42], [6.73, 7.95, 9.66], [-2.24, 4.73, 9.66], [4.48, 6.34, 9.63], [4.48, 11.1, 11.93], [4.48, 7.93, 11.93], [-2.24, 3.17, 11.93], [6.73, 7.93, 14.17], [-2.24, 4.76, 14.17], [4.48, 6.34, 14.17], [4.48, 11.1, 16.42], [4.48, 7.93, 16.42], [-2.24, 3.17, 16.42], [6.73, 7.93, 18.66], [-2.24, 4.76, 18.66], [4.48, 6.34, 18.66], [4.48, 11.1, 20.9], [4.48, 7.93, 20.9], [-2.24, 3.17, 20.9], [6.78, 7.95, 23.16], [-2.28, 4.76, 23.15], [4.53, 6.35, 23.14], [4.31, 11.07, 25.36], [4.65, 7.92, 25.4], [-2.21, 3.22, 25.44], [6.66, 7.99, 27.83], [-2.24, 5.73, 26.4], [4.45, 6.39, 27.74], [1.0, 14.45, 48.58], [-5.19, 12.02, 48.47], [5.3, 5.38, 48.44], [0.91, 16.75, 48.42], [-1.4, 17.22, 48.34], [3.24, 10.98, 48.31], [7.93, 6.74, 48.04], [-1.17, 14.72, 48.15], [1.34, 12.2, 48.27], [5.74, 7.66, 48.11], [4.52, 11.89, 46.69], [-6.64, 10.97, 46.7], [2.14, 14.8, 46.59], [-2.14, 12.11, 46.42], [0.03, 1.63, 46.44], [4.52, 4.75, 46.33], [-6.75, 13.31, 46.37], [-2.07, 16.89, 46.12], [-2.24, 14.41, 46.07], [4.58, 7.12, 46.1], [3.29, 11.24, 44.52], [7.9, 6.93, 44.46], [1.38, 16.97, 44.46], [1.05, 12.17, 44.39], [1.45, 14.49, 44.28], [5.85, 8.07, 44.3], [-0.86, 14.87, 44.16], [3.73, 13.54, 44.14], [-3.54, 13.54, 44.14], [-0.96, 17.32, 44.04], [-4.44, 10.34, 42.54], [0.18, 1.49, 42.5], [2.57, 10.32, 42.46], [-2.47, 16.63, 42.3], [-6.68, 11.11, 42.23], [-2.2, 14.28, 42.23], [-1.93, 11.93, 42.16], [2.0, 15.06, 42.0], [-4.58, 8.03, 41.96], [0.04, 18.22, 41.92], [5.56, 8.07, 40.46], [-0.87, 15.0, 40.35], [0.84, 11.81, 40.34], [-3.53, 13.69, 40.3], [3.11, 10.89, 40.2], [-1.29, 17.28, 40.19], [3.53, 13.21, 40.09], [-5.74, 11.62, 40.06], [5.65, 5.78, 40.04], [1.25, 14.13, 39.93], [0.02, 18.25, 38.47], [-2.17, 14.11, 38.43], [6.67, 8.46, 38.39], [2.4, 15.32, 38.24], [4.52, 4.76, 38.16], [0.04, 11.11, 38.16], [-2.32, 16.41, 38.09], [2.39, 10.58, 37.94], [-6.72, 11.27, 37.9], [0.06, 13.48, 37.85], [-1.17, 17.59, 36.4], [3.4, 13.26, 36.29], [-3.14, 13.77, 36.27], [5.52, 5.83, 36.24], [5.94, 8.15, 36.13], [1.38, 14.45, 36.13], [-5.35, 11.69, 36.02], [8.21, 7.22, 35.99], [0.95, 16.73, 35.98], [3.49, 10.97, 35.86], [0.11, 13.6, 34.28], [4.72, 4.73, 34.3], [-1.83, 16.79, 34.15], [-7.0, 13.46, 34.19], [-2.13, 14.38, 34.07], [-6.78, 11.08, 34.08], [2.55, 15.08, 33.93], [6.39, 8.66, 33.7], [-0.05, 11.26, 33.89], [-4.38, 15.13, 33.83], [1.08, 14.4, 32.14], [-5.45, 11.81, 32.29], [5.44, 5.5, 32.04], [0.97, 16.81, 32.03], [-1.32, 17.28, 31.77], [3.24, 11.0, 31.93], [8.08, 7.03, 31.74], [-1.22, 14.79, 31.76], [1.14, 12.05, 31.79], [5.82, 7.75, 31.6], [-3.95, 5.83, 30.9], [-6.68, 11.04, 30.17], [2.25, 14.85, 29.87], [-2.18, 12.05, 30.29], [0.32, 1.98, 29.99], [4.33, 4.4, 30.12], [-6.83, 13.31, 30.23], [-2.28, 16.65, 29.61], [-2.16, 14.27, 29.6], [2.68, 5.7, 30.89], [1.0, 4.94, 48.58], [3.78, 8.85, 48.47], [-3.67, 8.55, 48.44], [0.91, 7.24, 48.42], [-1.4, 7.7, 48.34], [-5.73, 14.15, 48.31], [-1.04, 9.91, 48.04], [-1.17, 5.21, 48.15], [1.34, 2.69, 48.27], [-3.23, 10.84, 48.11], [-4.45, 15.06, 46.69], [2.33, 7.8, 46.7], [2.14, 5.29, 46.59], [6.83, 8.94, 46.42], [0.03, 11.14, 46.44], [-4.45, 7.93, 46.33], [2.22, 10.14, 46.37], [-2.07, 7.38, 46.12], [-2.24, 4.9, 46.07], [-4.39, 10.29, 46.1], [-5.68, 14.41, 44.52], [-1.07, 10.11, 44.46], [1.38, 7.46, 44.46], [1.05, 2.66, 44.39], [1.45, 4.97, 44.28], [-3.12, 11.24, 44.3], [-0.86, 5.35, 44.16], [3.73, 4.02, 44.14], [5.43, 10.37, 44.14], [-0.96, 7.81, 44.04], [4.53, 7.16, 42.54], [0.18, 11.0, 42.5], [-6.4, 13.49, 42.46], [-2.47, 7.12, 42.3], [2.29, 7.94, 42.23], [-2.2, 4.77, 42.23], [7.04, 8.76, 42.16], [2.0, 5.55, 42.0], [4.39, 4.86, 41.96], [0.04, 8.7, 41.92], [-3.41, 11.24, 40.46], [-0.87, 5.48, 40.35], [0.84, 2.3, 40.34], [5.44, 10.52, 40.3], [-5.86, 14.06, 40.2], [-1.29, 7.77, 40.19], [3.53, 3.69, 40.09], [3.23, 8.45, 40.06], [-3.32, 8.95, 40.04], [1.25, 4.62, 39.93], [0.02, 8.74, 38.47], [-2.17, 4.6, 38.43], [-2.3, 11.63, 38.39], [2.4, 5.8, 38.24], [-4.45, 7.93, 38.16], [0.04, 1.59, 38.16], [-2.32, 6.89, 38.09], [-6.58, 13.75, 37.94], [2.25, 8.1, 37.9], [0.06, 3.96, 37.85], [-1.17, 8.08, 36.4], [3.4, 3.75, 36.29], [5.83, 10.59, 36.27], [-3.45, 9.0, 36.24], [-3.03, 11.32, 36.13], [1.38, 4.93, 36.13], [3.62, 8.52, 36.02], [-0.76, 10.39, 35.99], [0.95, 7.22, 35.98], [-5.48, 14.15, 35.86], [-0.03, 4.01, 34.39], [-4.32, 7.81, 34.36], [-1.89, 7.11, 34.2], [2.1, 10.29, 34.04], [-2.27, 4.74, 33.99], [2.32, 7.97, 34.05], [2.58, 5.64, 34.07], [-2.41, 12.02, 33.93], [-0.14, 1.7, 33.8], [4.48, 11.85, 33.81], [1.07, 4.99, 32.36], [3.64, 8.66, 31.9], [-3.63, 8.64, 32.25], [0.87, 7.53, 32.11], [-1.44, 7.73, 31.98], [-5.74, 14.1, 32.2], [-0.99, 10.0, 32.19], [-1.21, 5.22, 31.69], [1.24, 2.7, 32.03], [-3.3, 10.97, 32.03], [-4.3, 14.74, 30.38], [2.22, 7.76, 30.21], [2.33, 3.22, 29.1], [6.84, 8.92, 29.63], [-0.13, 10.86, 30.15], [-4.45, 8.04, 30.1], [2.05, 10.06, 29.62], [-2.07, 9.22, 29.43], [-2.34, 4.85, 29.68], [-4.56, 10.34, 30.04]], "relaxed_positions_A": [[-4.48, 10.97, 7.51], [-4.48, 8.06, 7.51], [-2.24, 9.51, 7.42], [-2.24, 7.95, 9.66], [-2.24, 11.07, 9.66], [-4.48, 6.34, 9.63], [-4.48, 11.1, 11.93], [-4.48, 7.93, 11.93], [-2.24, 9.51, 11.93], [-2.24, 7.93, 14.17], [-2.24, 11.1, 14.17], [-4.48, 6.34, 14.17], [-4.48, 11.1, 16.42], [-4.48, 7.93, 16.42], [-2.24, 9.51, 16.42], [-2.24, 7.93, 18.66], [-2.24, 11.1, 18.66], [-4.48, 6.34, 18.66], [-4.48, 11.1, 20.9], [-4.48, 7.93, 20.9], [-2.24, 9.51, 20.9], [-2.3, 7.94, 23.15], [-2.2, 11.1, 23.16], [4.45, 12.69, 23.15], [-4.44, 11.01, 25.34], [-4.53, 7.96, 25.5], [-2.22, 9.53, 25.47], [-1.78, 8.27, 27.84], [-3.06, 10.9, 28.84], [4.52, 12.67, 27.59], [4.49, 4.63, 7.51], [-4.48, 14.4, 7.51], [-2.24, 15.86, 7.42], [-2.24, 14.3, 9.66], [-2.24, 17.42, 9.66], [-4.48, 12.69, 9.63], [4.48, 4.76, 11.93], [-4.48, 14.27, 11.93], [-2.24, 15.86, 11.93], [-2.24, 14.27, 14.17], [6.73, 4.76, 14.17], [-4.48, 12.68, 14.17], [4.48, 4.76, 16.42], [-4.48, 14.27, 16.42], [-2.24, 15.86, 16.42], [-2.24, 14.27, 18.66], [-2.24, 17.44, 18.66], [-4.48, 12.68, 18.66], [4.48, 4.76, 20.9], [-4.48, 14.27, 20.9], [-2.24, 15.86, 20.9], [-2.25, 14.29, 23.18], [-2.25, 17.4, 23.17], [-4.48, 12.68, 23.13], [4.49, 4.76, 25.5], [-4.61, 14.33, 25.42], [-2.27, 15.75, 25.52], [-2.16, 12.89, 26.28], [-2.15, 17.41, 27.82], [-4.4, 12.65, 27.44], [0.0, 4.63, 7.51], [0.0, 1.71, 7.51], [2.24, 3.17, 7.42], [2.24, 1.61, 9.66], [2.24, 4.73, 9.66], [0.0, 0.0, 9.63], [0.0, 4.76, 11.93], [0.0, 1.59, 11.93], [2.24, 3.17, 11.93], [2.24, 1.59, 14.17], [2.24, 4.76, 14.17], [0.0, 0.0, 14.17], [0.0, 4.76, 16.42], [0.0, 1.59, 16.42], [2.24, 3.17, 16.42], [2.24, 1.59, 18.66], [2.24, 4.76, 18.66], [0.0, 0.0, 18.66], [0.0, 4.76, 20.9], [0.0, 1.59, 20.9], [2.24, 3.17, 20.9], [2.21, 1.59, 23.14], [2.31, 4.76, 23.12], [8.96, 6.35, 23.16], [0.14, 4.68, 25.27], [0.06, 1.59, 25.55], [2.26, 3.2, 25.31], [-5.65, 14.24, 28.95], [2.03, 4.4, 27.67], [8.85, 6.31, 27.67], [0.0, 10.97, 7.51], [0.0, 8.06, 7.51], [2.24, 9.51, 7.42], [2.24, 7.95, 9.66], [2.24, 11.07, 9.66], [0.0, 6.34, 9.63], [0.0, 11.1, 11.93], [0.0, 7.93, 11.93], [2.24, 9.51, 11.93], [2.24, 7.93, 14.17], [2.24, 11.1, 14.17], [0.0, 6.34, 14.17], [0.0, 11.1, 16.42], [0.0, 7.93, 16.42], [2.24, 9.51, 16.42], [2.24, 7.93, 18.66], [2.24, 11.1, 18.66], [0.0, 6.34, 18.66], [0.0, 11.1, 20.9], [0.0, 7.93, 20.9], [2.24, 9.51, 20.9], [2.29, 7.91, 23.14], [2.21, 11.1, 23.12], [-0.02, 6.34, 23.12], [0.11, 11.08, 25.51], [-0.08, 7.99, 25.23], [2.25, 9.45, 25.41], [2.2, 7.32, 26.88], [2.38, 10.96, 27.91], [-0.01, 6.25, 27.84], [0.0, 17.31, 7.51], [0.0, 14.4, 7.51], [-6.73, 9.51, 7.42], [2.24, 14.3, 9.66], [-6.73, 11.07, 9.66], [0.0, 12.69, 9.63], [0.0, 17.44, 11.93], [0.0, 14.27, 11.93], [-6.73, 9.51, 11.93], [2.24, 14.27, 14.17], [-6.73, 11.1, 14.17], [0.0, 12.68, 14.17], [0.0, 17.44, 16.42], [0.0, 14.27, 16.42], [-6.73, 9.51, 16.42], [2.24, 14.27, 18.66], [-6.73, 11.1, 18.66], [0.0, 12.68, 18.66], [0.0, 17.44, 20.9], [0.0, 14.27, 20.9], [-6.73, 9.51, 20.9], [2.24, 14.32, 23.18], [-6.75, 11.12, 23.18], [0.01, 12.7, 23.19], [-0.19, 17.43, 25.42], [0.16, 14.33, 25.49], [-6.73, 9.59, 25.51], [2.03, 14.29, 27.98], [-6.78, 12.0, 26.78], [0.05, 12.64, 27.66], [4.49, 10.97, 7.51], [4.49, 8.06, 7.51], [-2.24, 3.17, 7.42], [6.73, 7.95, 9.66], [-2.24, 4.73, 9.66], [4.48, 6.34, 9.63], [4.48, 11.1, 11.93], [4.48, 7.93, 11.93], [-2.24, 3.17, 11.93], [6.73, 7.93, 14.17], [-2.24, 4.76, 14.17], [4.48, 6.34, 14.17], [4.48, 11.1, 16.42], [4.48, 7.93, 16.42], [-2.24, 3.17, 16.42], [6.73, 7.93, 18.66], [-2.24, 4.76, 18.66], [4.48, 6.34, 18.66], [4.48, 11.1, 20.9], [4.48, 7.93, 20.9], [-2.24, 3.17, 20.9], [6.79, 7.95, 23.16], [-2.28, 4.75, 23.14], [4.53, 6.35, 23.17], [4.33, 11.06, 25.37], [4.64, 7.94, 25.41], [-2.21, 3.24, 25.48], [6.64, 7.99, 27.86], [-2.23, 5.79, 26.35], [4.44, 6.38, 27.78], [1.01, 14.47, 48.49], [-5.17, 12.03, 48.38], [5.31, 5.39, 48.35], [0.93, 16.76, 48.33], [-1.39, 17.23, 48.25], [3.26, 10.99, 48.22], [7.94, 6.75, 47.95], [-1.16, 14.74, 48.06], [1.35, 12.21, 48.18], [5.75, 7.68, 48.02], [4.53, 11.9, 46.59], [-6.63, 10.98, 46.61], [2.15, 14.82, 46.5], [-2.13, 12.12, 46.33], [0.04, 1.64, 46.34], [4.53, 4.77, 46.24], [-6.74, 13.32, 46.28], [-2.06, 16.9, 46.03], [-2.22, 14.42, 45.98], [4.59, 7.13, 46.01], [3.3, 11.25, 44.43], [7.91, 6.95, 44.37], [1.39, 16.98, 44.37], [1.06, 12.18, 44.3], [1.46, 14.5, 44.19], [5.87, 8.08, 44.21], [-0.84, 14.88, 44.07], [3.74, 13.55, 44.04], [-3.52, 13.55, 44.04], [-0.95, 17.33, 43.95], [-4.43, 10.35, 42.45], [0.19, 1.5, 42.41], [2.58, 10.33, 42.36], [-2.46, 16.64, 42.2], [-6.67, 11.12, 42.14], [-2.19, 14.29, 42.14], [-1.92, 11.94, 42.07], [2.01, 15.07, 41.9], [-4.57, 8.05, 41.87], [0.06, 18.23, 41.82], [5.58, 8.08, 40.37], [-0.86, 15.01, 40.26], [0.85, 11.82, 40.25], [-3.52, 13.7, 40.21], [3.12, 10.9, 40.11], [-1.28, 17.3, 40.1], [3.55, 13.22, 40.0], [-5.73, 11.63, 39.97], [5.67, 5.79, 39.94], [1.26, 14.15, 39.84], [0.04, 18.26, 38.38], [-2.15, 14.12, 38.34], [6.68, 8.47, 38.29], [2.41, 15.33, 38.15], [4.54, 4.77, 38.07], [0.05, 11.12, 38.07], [-2.3, 16.42, 38.0], [2.4, 10.59, 37.85], [-6.71, 11.29, 37.81], [0.07, 13.49, 37.76], [-1.16, 17.6, 36.31], [3.41, 13.27, 36.2], [-3.13, 13.78, 36.18], [5.53, 5.84, 36.15], [5.95, 8.16, 36.03], [1.39, 14.46, 36.04], [-5.34, 11.7, 35.93], [8.23, 7.24, 35.9], [0.96, 16.75, 35.88], [3.5, 10.99, 35.77], [0.08, 13.62, 34.27], [4.72, 4.7, 34.25], [-1.84, 16.76, 34.13], [-7.01, 13.46, 34.15], [-2.16, 14.36, 33.99], [-6.75, 11.08, 34.02], [2.57, 15.07, 33.87], [6.42, 8.68, 33.67], [-0.06, 11.3, 33.82], [-4.4, 15.12, 33.75], [1.06, 14.43, 32.12], [-5.4, 11.8, 32.24], [5.43, 5.5, 32.03], [0.97, 16.84, 32.02], [-1.33, 17.26, 31.77], [3.2, 10.98, 31.89], [8.11, 7.0, 31.75], [-1.24, 14.78, 31.74], [1.13, 12.08, 31.77], [5.85, 7.74, 31.6], [-3.99, 5.81, 30.9], [-6.63, 11.03, 30.19], [2.22, 14.82, 29.93], [-2.17, 12.03, 30.28], [0.32, 1.94, 29.99], [4.34, 4.38, 30.1], [-6.83, 13.29, 30.19], [-2.26, 16.67, 29.63], [-2.18, 14.26, 29.62], [2.7, 5.66, 30.91], [1.01, 4.95, 48.49], [3.8, 8.86, 48.38], [-3.66, 8.56, 48.35], [0.93, 7.25, 48.33], [-1.39, 7.71, 48.25], [-5.71, 14.16, 48.22], [-1.03, 9.92, 47.95], [-1.16, 5.22, 48.06], [1.35, 2.7, 48.18], [-3.22, 10.85, 48.02], [-4.44, 15.07, 46.59], [2.34, 7.81, 46.61], [2.15, 5.3, 46.5], [6.84, 8.95, 46.33], [0.04, 11.16, 46.34], [-4.44, 7.94, 46.24], [2.23, 10.15, 46.28], [-2.06, 7.39, 46.03], [-2.22, 4.91, 45.98], [-4.38, 10.3, 46.01], [-5.67, 14.42, 44.43], [-1.06, 10.12, 44.37], [1.39, 7.47, 44.37], [1.06, 2.67, 44.3], [1.46, 4.99, 44.19], [-3.1, 11.25, 44.21], [-0.84, 5.36, 44.07], [3.74, 4.03, 44.04], [5.45, 10.38, 44.04], [-0.95, 7.82, 43.95], [4.54, 7.18, 42.45], [0.19, 11.02, 42.41], [-6.39, 13.5, 42.36], [-2.46, 7.13, 42.2], [2.3, 7.95, 42.14], [-2.19, 4.78, 42.14], [7.05, 8.77, 42.07], [2.01, 5.56, 41.9], [4.4, 4.87, 41.87], [0.06, 8.72, 41.82], [-3.39, 11.25, 40.37], [-0.86, 5.49, 40.26], [0.85, 2.31, 40.25], [5.45, 10.53, 40.21], [-5.84, 14.07, 40.11], [-1.28, 7.78, 40.1], [3.55, 3.71, 40.0], [3.24, 8.46, 39.97], [-3.3, 8.96, 39.94], [1.26, 4.63, 39.84], [0.04, 8.75, 38.38], [-2.15, 4.61, 38.34], [-2.29, 11.64, 38.29], [2.41, 5.82, 38.15], [-4.43, 7.94, 38.07], [0.05, 1.6, 38.07], [-2.3, 6.91, 38.0], [-6.57, 13.76, 37.85], [2.26, 8.11, 37.81], [0.07, 3.97, 37.76], [-1.16, 8.09, 36.31], [3.41, 3.76, 36.2], [5.84, 10.61, 36.18], [-3.44, 9.01, 36.15], [-3.02, 11.34, 36.03], [1.39, 4.95, 36.04], [3.63, 8.53, 35.93], [-0.74, 10.41, 35.9], [0.96, 7.23, 35.88], [-5.47, 14.16, 35.77], [-0.04, 4.04, 34.37], [-4.3, 7.78, 34.31], [-1.88, 7.1, 34.18], [2.06, 10.32, 34.02], [-2.27, 4.75, 33.92], [2.31, 7.98, 33.99], [2.59, 5.64, 34.01], [-2.44, 12.0, 33.86], [-0.12, 1.75, 33.74], [4.47, 11.85, 33.75], [1.06, 5.02, 32.33], [3.66, 8.65, 31.91], [-3.65, 8.61, 32.21], [0.87, 7.52, 32.09], [-1.45, 7.72, 31.95], [-5.78, 14.08, 32.14], [-0.97, 9.98, 32.19], [-1.24, 5.24, 31.69], [1.25, 2.73, 32.01], [-3.27, 10.9, 31.95], [-4.32, 14.74, 30.37], [2.26, 7.74, 30.22], [2.31, 3.22, 29.12], [6.83, 8.9, 29.66], [-0.11, 10.86, 30.16], [-4.48, 8.02, 30.08], [2.1, 10.09, 29.68], [-2.02, 9.17, 29.51], [-2.36, 4.86, 29.65], [-4.52, 10.32, 29.96]], "largest_force_eV_per_A": 0.05}, "notes_on_the_results": {"warnings": ["The joined cell has rearranged, moving an atom of Mg in Mg₂Ge by 1.9 Å and an atom of O in Pr₂O₃ by 2.7 Å, and another search could end elsewhere.", "The crystals have begun to react or mix, and the values include that. These atoms have lost at least half of their shortest bonds to their own crystal, and are bonded to the other: 2 Mg of Mg₂Ge (from Ge to O)."]}, "run_times": ["structure search with the learned potential PET-MAD and D3 (380 atoms): 1,178 s on 16 vCPUs (AMD EPYC).", "r²SCAN+rVV10 potentials and edges of a bulk crystal in our DFT code, 2 runs (3 to 40 atoms): 4 to 12 s each on 16 vCPUs (AMD EPYC).", "HSE06 band edges of a bulk crystal in our DFT code (3 atoms): 9 s on 16 vCPUs (AMD EPYC).", "HSE06 band edges of a bulk crystal in our DFT code (40 atoms): 119 s on 60 vCPUs (AMD EPYC).", "r²SCAN+rVV10 relaxation of a slab in our DFT code, 2 runs (380 atoms): 2,594 to 3,427 s each on 60 vCPUs (AMD EPYC, Intel Xeon).", "r²SCAN+rVV10 single point of a slab in our DFT code, 2 runs (380 atoms): 679 to 723 s each on 60 vCPUs (Intel Xeon).", "r²SCAN+rVV10 relaxation of a slab in our DFT code, 3 runs (180 to 200 atoms): 230 to 739 s each on 16 vCPUs (AMD EPYC).", "r²SCAN+rVV10 single point of a slab in our DFT code, 3 runs (180 to 200 atoms): 99 to 157 s each on 16 vCPUs (AMD EPYC)."]}